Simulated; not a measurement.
{"film": "amorphous In–Ga–Zn oxide (In:Ga:Zn = 1:4:1)", "defect": "one Cl in place of an O", "series": "Cl atoms in place of O in amorphous In–Ga–Zn oxide (In:Ga:Zn = 1:4:1), from site to site", "method": "Plane-wave PAW DFT in our DFT code, at the one k-point (¼, ¼, ¼) and at the film's own fixed lattice. r²SCAN found the structures, with the middle of a smooth cutoff at 330 eV in the searches and then at 540 eV. HSE06, DD-PBE0 and HISS are single points at those structures, at 510 eV. DD-PBE0 has 1/ε∞ = 0.294 of exact exchange, by the film's calculated ε∞, and HISS is a double range-separated hybrid. An even number of electrons was relaxed without spin, and then tested for a lower magnetic state in r²SCAN, but not in the hybrids. \"HSE06, relaxed\" is no single point, but has each structure converged again in HSE06. At each charge DFT relaxed starting structures about the site. Where a first round of those gave a form of the wanted sort, with an even number of electrons, a learned potential proposed more. The lowest form of that sort was taken, which needn't be the lowest in the cell. Where hops were searched, it then settled, step by step, into any lower minimum that it reaches with its charge kept, either over less than 0.2 eV or, if that minimum is no hop away, by a way no higher than its lowest hop. The film wasn't annealed about it. At +1 it's the ion Cl⁻ at the chosen O's site, or within 2.5 Å of it. At −1, r²SCAN searched for a form that traps two further electrons on metals, of which one lies within 4.2 Å of that site or of the ion. Where there is none, or the level (+1/−1) lies over the conduction edge, it's a shallow donor as far as this search shows, and any such trap is at most metastable. Its starts had the ion at or beside its site, so that form and level are for an ion that has had no time to diffuse away. Parting into a neutral vacancy and a distant ion is often lower, and is estimated apart, where both were calculated. That adds the vacancy's formation energy to that of the added ion that is its cell's lowest in r²SCAN, with no interaction or barrier. Charge 0 wasn't searched, since all three traps of one electron that we tested gave it to the band in a larger cell. A hop moves the defect by over 1.5 Å, or changes which anions are bonded to each other. It keeps its charge all the way, and in r²SCAN has a barrier back of at least 0.15 eV. Ways on which the charge leaves for a band weren't aimed at, and don't count. A move of under 2.5 Å counts only if the ion both loses a metal and gains one. Changing places with an O was hardly searched. A hop may only cross the void that it's in, and leaving that can take several times as much, so the lowest doesn't show how mobile it is. Its hops were aimed at places between the film's atoms. Most leave its own site vacant, though an O may move in. Those by way of a second vacancy, which may be far lower, weren't searched. A hop's barrier is r²SCAN's highest saddle over the start, with no zero-point energy or correction for images. Where it has several, those within 0.1 eV of that one were tested too, and some lower ones, as where its prefactor is large. Its rate adds the waiting time over any of them that lengthens the wait by a quarter or more in some method. An untested one may still be the slowest. A rate is along that one way, and counts no time in any minimum but the start. A hop's end may fall further. A single hop may be undone, so these aren't the activation energies of diffusion. Climbing-image nudged elastic bands (NEBs) ran towards the likeliest neighbouring minima. A saddle was sought at each hump, and any that converged was relaxed down both sides, until saddles, or NEBs with no hump, joined the two ends, or a few rounds had run. The lowest hops found are given, with each sort of end in turn. Rates are from harmonic transition-state theory with quantum modes and no thermal expansion, times Skodje and Truhlar's tunnelling factor for a parabolic barrier. A prefactor is one saddle's rate divided by exp(−barrier/kT), so it includes the zero-point energy, which the barrier leaves out. Every method's rate has r²SCAN's prefactor, in which any other mode within 15 cm⁻¹ of zero counts as 15. The modes are the whole cell's, at the lower cutoff. Structures and charges are r²SCAN's. A way that was still unjoined after a few rounds of NEBs was dropped, unless those put it under every joined hop, in which case more were run. In, Ga and Zn count as bonded to O, F or N within 2.65, 2.35 and 2.5 Å, and to Cl within 0.35 more. Two anions are bonded within 2.1 Å, or 2.3 with Cl. A metal's count of O leaves out an added O₂. Its bond to O is broken or made if it passes that length by 0.15 Å on both sides.", "film's_making": "The film is modelled by 8 cubic, periodic and stoichiometric cells of 174 atoms, with no surface and no hydrogen of their own. A learned potential cooled each from a melt, at 10 K/ps from 1,900 to 700 K, at no pressure. r²SCAN relaxed the cells to zero pressure, though a cube keeps a shear stress of about 1 GPa, and aged them: it put a vacancy (neutral, and +2) or a proton at each O, or a hydride beside each metal atom, relaxed, undid that and relaxed again, and kept any form that was over 0.04 eV lower with no O–O or metal–metal bond. A wider search can still find lower ones. A sputtered or ALD film isn't made so, and its structure may differ.", "known_errors": "At 14 sites of seven such defects in two compositions, r²SCAN's search was repeated with about twice the starts and paths. Two, of F and Cl in an O's place, found lower starts and hadn't ended. Of the others' 14 lowest barriers, eight stayed within 0.05 eV, and six fell, by 3 to 23%, so a lower hop is often missed. Converged again in cells four times as large, in r²SCAN at the lower cutoff, 13 barriers moved by 0.06 eV (root mean square; 4% of their mean), and one of them by about 20%. Another, which moves 26 atoms, didn't converge there. At the same structures, 94 r²SCAN barriers, none of them O₂'s, differed in VASP by 0.05 eV (root mean square; 4% of their mean), and the oxide ion's by 9%. Against the RPA at the same structures, 131 barriers of F, Cl, N₂ and the oxide ion differed by 8% in r²SCAN, 4% in HSE06, 5% in DD-PBE0 and 14% in HISS (root mean squares, over their mean of 1.3 eV). These defects' prefactors weren't tested, and nor was the harmonic approximation.", "lab_check": "We know of no measured barrier or rate that is surely this defect's, so these values are unchecked.", "cell": {"atoms": "In12 Ga48 Zn12 O102", "side_Å": 12.91, "film's_density_g/cm³": 5.53}, "site": "cell 1, site 158 (InGa2), an O that was chosen at random, apart from its cell's others", "charges": [{"charge": "+1", "start": {"it_is": "a chloride ion", "its_anions": [{"atom": "Cl", "its_metals_(and_how_many_O_each_has)": "Ga at 2.34 Å (4 O), Ga at 2.49 Å (4 O), In at 2.73 Å (5 O)", "Bader_charge_e": -0.67}]}, "search": "18 relaxations at neighbouring places, 14 NEBs and 9 saddles, some of which may be the same", "hops": [{"hop": "Cl moves to another place", "its_move_Å": 2.74, "its_metals": {"kept": "none", "lost": "InGa2", "gained": "InGa"}, "from_its_site_at_the_start_and_the_end_Å": [0.5, 2.9], "an_O_ends_within_1_Å_of_where_it_was": true, "saddles_on_the_way": 2, "film's_change": {"furthest_move": "O by 2.82 Å", "move_over_0.5_Å": "3 O, 1 Cl, 2 Ga and 2 Zn", "bonds_broken": "1 In–O, 4 Ga–O and 3 Zn–O", "bonds_made": "3 Ga–O and 2 Zn–O"}, "saddle": {"its_unstable_mode_moves_most": "O", "its_anions": [{"atom": "Cl", "its_metals_(and_how_many_O_each_has)": "Ga at 2.47 Å (4 O)", "Bader_charge_e": -0.69}], "moving_O's_metals": "Ga at 1.90 Å (4 O), Ga at 2.17 Å (5 O), In at 2.18 Å (6 O), Ga at 2.33 Å (5 O)", "atoms_within_3.5_Å_of_the_moving_O_xyz": "O 0.00 0.00 0.00; Ga 1.59 -0.59 -0.86; Ga 0.91 1.94 0.32; In -0.62 -0.93 1.88; Ga -1.73 -0.97 -1.22; O -0.77 2.43 -0.15; O 2.35 1.20 -0.62; Cl 0.37 -2.71 -0.48; Ga -2.33 1.66 0.32; O -2.18 -1.79 0.62; O -2.05 0.69 1.93; O 2.70 -1.05 0.54; O -3.06 0.27 -0.67; O 1.53 -0.55 -2.72; O -1.77 -0.01 -2.90; O 0.75 -2.40 2.39", "imaginary_wavenumber_cm⁻¹": 135}, "end": {"it_is": "a chloride ion", "its_anions": [{"atom": "Cl", "its_metals_(and_how_many_O_each_has)": "Ga at 2.37 Å (4 O), In at 2.72 Å (5 O)", "Bader_charge_e": -0.67}]}, "end_over_the_start_eV": {"r²SCAN": 1.12, "HSE06": 1.14, "DD-PBE0": 1.18, "HISS": 1.24, "HSE06, relaxed": 1.13}, "barrier_eV": {"r²SCAN": 1.95, "HSE06": 2.01, "DD-PBE0": 2.11, "HISS": 2.35, "HSE06, relaxed": 1.99}, "barrier's_range_across_methods": {"eV": 0.4, "percent_of_their_mean": 19}, "zero-point_change_eV": -0.1, "rates": {"100 °C": {"prefactor_THz": 18000.0, "log10_of_the_rate_per_second": {"r²SCAN": -10.1, "HSE06": -10.9, "DD-PBE0": -12.2, "HISS": -15.6, "HSE06, relaxed": -10.7}, "range_in_decades": 5.5}, "250 °C": {"prefactor_THz": 12000.0, "log10_of_the_rate_per_second": {"r²SCAN": -2.7, "HSE06": -3.3, "DD-PBE0": -4.2, "HISS": -6.6, "HSE06, relaxed": -3.1}, "range_in_decades": 3.9}, "400 °C": {"prefactor_THz": 11000.0, "log10_of_the_rate_per_second": {"r²SCAN": 1.4, "HSE06": 1.0, "DD-PBE0": 0.3, "HISS": -1.6, "HSE06, relaxed": 1.1}, "range_in_decades": 3.0}}, "notes": ["Its prefactor is unusually large, as the modes are much softer at the saddle. The harmonic rate may be too high, or another of its saddles may limit it."]}]}], "note_on_the_runs": "A run of rough relaxations has up to four, with the time of all and the steps of the longest.", "run_times": ["rough r²SCAN relaxations of a search, in our DFT code, 5 runs (174 atoms): 549 to 1,899 s each on 4 vCPUs (AMD EPYC, Intel Xeon).", "rough r²SCAN bands, with their saddles and descents, in our DFT code, 14 runs (174 atoms): 325 to 4,838 s each on 4 vCPUs (AMD EPYC, AMD EPYC 9755, Intel Xeon).", "r²SCAN saddle search and single point, in our DFT code (174 atoms): 667 s on 8 vCPUs (Intel Xeon).", "single points in HSE06, DD-PBE0, HISS, with the search for lower states, in our DFT code, 2 runs (174 atoms): 40 to 47 s each on one H100.", "HSE06 saddle search and single point, in our DFT code (174 atoms): 35 s on one H100.", "r²SCAN relaxation and single point, in our DFT code (174 atoms): 264 s on 8 vCPUs (AMD EPYC 9755).", "HSE06 relaxation and single point, in our DFT code (174 atoms): 26 s on one H100.", "the whole cell's rough r²SCAN force constants, by finite differences, in our DFT code, 2 runs (174 atoms): 200 to 204 s each on one H100."]}